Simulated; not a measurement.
{"material": "Pbcn BiVO₄(010) on P2₁/c TaON(100)", "family": "junctions of semiconductors and insulators", "design": {"substrate": "TaON", "film": "BiVO4 Pbcn", "fit": 1}, "method": "One abrupt interface between two stoichiometric slabs in vacuum, at 0 K, with the film strained to the substrate. Indices are on the axes of each space group's standard setting. Each crystal was relaxed beforehand in r²SCAN+rVV10 in VASP. The learned potential PET-MAD ranked its faces and endings, and with D3 chose the arrangement, and but for magnetic metals and some other magnets set the film's thinning and inner displacements and each slab's far face, which DFT holds as they are. r²SCAN+rVV10 in our DFT code (PAW, 480 eV, dipole correction) relaxed up to 6 Å on each side of the interface, and the same atoms of each slab alone, for up to three pairs of endings. The values are those of the pair with the highest work of separation less the cost of its two cuts, which is the potential's less what the bare slabs gain in DFT. Band edges are those of the unstrained bulk crystals in HSE06, plus any spin–orbit shift, lined up by the atoms' potentials in each slab's middle, and followed to the interface along any field there. The spin–orbit shifts of BiVO₄ are HSE06's own, on that build. They're how far the whole zone's edges move, against the mean potential, when the coupling is turned on. The spin–orbit shifts of TaON are from r²SCAN in VASP.", "check_against_measurements": {"summary": "The valence offsets were compared with published measurements on 103 pairs, whatever face was measured, and the conduction offsets on 40, many of them derived from measured gaps. They were 0.91 and 0.93 eV off (root mean square). Half of the valence offsets were within 0.38 eV, but 19 missed by over 1 eV, and the worst by 3.9 eV. Sorted afterwards, those with a face that is said to be made neutral by a partly filled plane, or with a warning of a field, did no better than predicting no change, and those with a gap of over 6 eV were about 1.2 eV off. The work and the dipole are unchecked. About a fifth of the library was added after this comparison: most of its magnets, ordered alloys and semimetals, every crystal of over 24 atoms, and those with Pr, Nd or a noble gas.", "properties": {"valence offset": {"bar": "missed, with a mean error in a change of 0.92 eV, against a bar of 0.35 and 1.76 for predicting no change", "least_change_taken_as_resolved": "0.95 eV"}, "conduction offset": {"bar": "missed, with a mean error in a change of 0.70 eV, against a bar of 0.35 and 1.42 for predicting no change", "least_change_taken_as_resolved": "0.95 eV"}}}, "warnings": ["Nothing tests how far the two crystals would react in time, or whether this interface could be grown. Other faces, endings or oxygen contents can give very different values."], "caution": "Some of these results are doubtful; see the notes after them.", "substrate": {"formula": "TaON", "space_group": "P2_1/c", "lattice_lengths_A": [4.957, 5.031, 5.174], "face": "(100)", "cells_in_the_ending": 1, "outer_planes_before_relaxing": "O₂, Ta₂ at 1.1 Å, N₂ at 1.9 Å, N₂ at 2.4 Å", "on_the_relaxed_bare_face": "each element's outermost atom lies at a depth of 0.0 Å for O, 1.1 Å for Ta and 1.7 Å for N", "hse06_gap_eV": 3.08, "r2scan_rvv10_gap_without_spin_orbit_coupling_eV": 2.31, "spin_orbit_coupling_included": true, "bare_ionisation_energy_eV": 7.83, "bare_electron_affinity_eV": 4.75}, "film": {"formula": "BiVO4", "space_group": "Pbcn", "lattice_lengths_A": [5.014, 11.925, 5.257], "face": "(010)", "cells_in_the_ending": 1, "outer_planes_before_relaxing": "O₂, BiV at 1.0 Å, O₂ at 1.9 Å, O₂ at 2.7 Å", "on_the_relaxed_bare_face": "each element's outermost atom lies at a depth of 0.0 Å for O, 1.0 Å for Bi and 1.0 Å for V", "note": "The lattice lengths are the unstrained crystal's, and the bare levels the strained film's.", "hse06_gap_eV": 3.38, "r2scan_rvv10_gap_without_spin_orbit_coupling_eV": 2.7, "spin_orbit_coupling_included": true, "bare_ionisation_energy_eV": 8.12, "bare_electron_affinity_eV": 4.74}, "fit": "1 cell of BiVO₄(010) on 1 of TaON(100), with [100] along [010], in 26.0 Å² and 96 atoms; the film is strained by +0.4% and −1.6% in the plane and +0.4% along its normal", "values": {"valence_offset_eV": -0.83, "conduction_offset_eV": -0.52, "work_of_separation_J_per_m2": 1.73, "shortest_distance_across_A": 2.16, "interface_dipole_eV": -0.54, "alignment": "staggered (type II), with the lower conduction edge in BiVO₄ and the higher valence edge in TaON"}, "standard_errors": {}, "definitions": {"valence_offset_eV": "The film's valence edge less the substrate's.", "conduction_offset_eV": "The film's conduction edge less the substrate's.", "work_of_separation_J_per_m2": "The energy to part the interface into two relaxed slabs, with the film still strained.", "shortest_distance_across_A": "The shortest distance between an atom of the substrate and one of the film.", "interface_dipole_eV": "How far joining raises the film's levels against the substrate's, from where a common vacuum level puts them."}, "search": ["the learned potential PET-MAD, with D3's dispersion, relaxed 32 placings, and has a work of separation of 1.70 J/m² for this one", "TaON ends, before relaxing and in one cell of its face, in O₂, Ta₂ at 1.1 Å, N₂ at 1.9 Å, N₂ at 2.4 Å", "BiVO₄ ends, before relaxing and in one cell of its face, in O₂, BiV at 1.0 Å, O₂ at 1.9 Å, O₂ at 2.7 Å"], "other_endings": [], "bonding": "shortest distance across 2.16 Å (O–Ta, the film's atom first); contacts within 1.17 times their covalent radii and 0.7 Å of both atoms' shortest: O–Ta 7.7 per nm² at 2.16–2.23 Å, Bi–O 3.8 per nm² at 2.25 Å", "structure": {"cell_A": [[5.031, 0.0, 0.0], [0.0, 5.174, 0.0], [0.0, 0.0, 56.0]], "symbols": "O O Ta Ta N N N N Ta Ta O O O O Ta Ta N N N N Ta Ta O O O O Ta Ta N N N N Ta Ta O O O O Ta Ta N N N N Ta Ta O O O O Bi V O O O O V Bi O O O O Bi V O O O O V Bi O O O O Bi V O O O O V Bi O O O O Bi V O O O O V Bi O O", "substrate_atoms": 48, "positions_from_the_learned_potential_A": [[1.17, 0.21, 6.79], [1.35, 2.8, 6.79], [0.36, 3.99, 7.94], [2.16, 1.4, 7.93], [3.77, 0.17, 8.52], [3.78, 2.76, 8.53], [1.29, 0.06, 9.28], [1.22, 2.64, 9.28], [4.75, 1.4, 9.89], [2.79, 3.99, 9.89], [4.15, 4.88, 11.02], [3.4, 2.29, 11.02], [0.86, 1.37, 11.67], [1.66, 3.96, 11.67], [0.22, 4.83, 12.77], [2.29, 2.24, 12.77], [3.74, 1.0, 13.51], [3.81, 3.58, 13.51], [1.29, 0.89, 14.06], [1.23, 3.47, 14.06], [4.81, 2.23, 14.8], [2.74, 4.81, 14.8], [4.17, 0.5, 15.92], [3.38, 3.08, 15.92], [0.86, 2.21, 16.54], [1.65, 4.8, 16.54], [0.22, 0.48, 17.66], [2.29, 3.06, 17.66], [3.74, 1.82, 18.39], [3.81, 4.41, 18.39], [1.29, 1.71, 18.95], [1.23, 4.3, 18.95], [4.81, 3.05, 19.68], [2.74, 0.46, 19.68], [4.17, 1.33, 20.8], [3.38, 3.92, 20.79], [0.87, 3.01, 21.43], [1.64, 0.43, 21.42], [0.24, 1.29, 22.55], [2.27, 3.89, 22.55], [3.75, 2.65, 23.24], [3.8, 0.06, 23.25], [1.31, 2.52, 23.85], [1.21, 5.11, 23.86], [4.77, 3.85, 24.57], [2.79, 1.3, 24.55], [4.23, 2.1, 25.6], [3.36, 4.75, 25.62], [4.75, 1.67, 49.21], [3.22, 4.62, 49.21], [1.49, 3.14, 48.25], [4.0, 0.55, 48.25], [0.25, 4.83, 47.35], [2.73, 1.44, 47.32], [2.69, 3.99, 46.49], [0.28, 2.28, 46.49], [4.0, 3.13, 45.66], [1.48, 0.55, 45.51], [3.26, 2.04, 44.61], [4.72, 4.22, 44.61], [2.28, 4.7, 43.26], [0.69, 1.57, 43.26], [4.0, 3.13, 42.38], [1.48, 0.55, 42.18], [2.74, 1.44, 41.33], [0.21, 4.82, 41.33], [0.21, 2.23, 40.54], [2.74, 4.03, 40.55], [1.48, 3.13, 39.7], [3.99, 0.55, 39.49], [0.68, 4.15, 38.62], [2.28, 2.11, 38.62], [4.79, 1.57, 37.27], [3.2, 4.7, 37.27], [1.48, 3.14, 36.39], [3.99, 0.55, 36.19], [0.23, 4.83, 35.35], [2.73, 1.44, 35.34], [2.73, 4.03, 34.56], [0.23, 2.24, 34.55], [3.99, 3.13, 33.71], [1.48, 0.54, 33.51], [3.2, 2.11, 32.63], [4.79, 4.15, 32.63], [2.23, 4.64, 31.28], [0.71, 1.66, 31.29], [4.04, 3.11, 30.43], [1.48, 0.57, 30.25], [2.8, 1.36, 29.41], [0.25, 4.85, 29.41], [0.33, 2.34, 28.61], [2.8, 3.84, 28.33], [1.49, 3.01, 27.53], [4.03, 0.52, 27.56], [0.69, 4.1, 26.49], [1.95, 1.66, 26.57]], "relaxed_positions_A": [[1.17, 0.21, 6.79], [1.35, 2.8, 6.79], [0.36, 3.99, 7.94], [2.16, 1.4, 7.93], [3.77, 0.17, 8.52], [3.78, 2.76, 8.53], [1.29, 0.06, 9.28], [1.22, 2.64, 9.28], [4.75, 1.4, 9.89], [2.79, 3.99, 9.89], [4.15, 4.88, 11.02], [3.4, 2.29, 11.02], [0.86, 1.37, 11.67], [1.66, 3.96, 11.67], [0.22, 4.83, 12.77], [2.29, 2.24, 12.77], [3.74, 1.0, 13.51], [3.81, 3.58, 13.51], [1.29, 0.89, 14.06], [1.23, 3.47, 14.06], [4.81, 2.23, 14.8], [2.74, 4.81, 14.8], [4.17, 0.5, 15.92], [3.38, 3.08, 15.92], [0.86, 2.21, 16.54], [1.65, 4.8, 16.54], [0.22, 0.48, 17.66], [2.29, 3.06, 17.66], [3.74, 1.82, 18.39], [3.81, 4.41, 18.39], [1.29, 1.71, 18.95], [1.23, 4.3, 18.95], [4.81, 3.05, 19.68], [2.74, 0.46, 19.68], [4.17, 1.32, 20.8], [3.37, 3.9, 20.8], [0.87, 3.03, 21.43], [1.64, 0.44, 21.43], [0.23, 1.29, 22.55], [2.28, 3.89, 22.55], [3.74, 2.64, 23.24], [3.8, 0.05, 23.24], [1.3, 2.54, 23.86], [1.21, 5.12, 23.87], [4.77, 3.86, 24.56], [2.79, 1.31, 24.54], [4.21, 2.12, 25.61], [3.38, 4.77, 25.62], [4.74, 1.7, 49.21], [3.21, 4.65, 49.21], [1.48, 3.16, 48.25], [3.99, 0.58, 48.25], [0.24, 4.86, 47.35], [2.72, 1.46, 47.32], [2.69, 4.02, 46.49], [0.27, 2.3, 46.49], [3.99, 3.15, 45.66], [1.48, 0.57, 45.51], [3.25, 2.07, 44.61], [4.71, 4.24, 44.61], [2.27, 4.73, 43.26], [0.68, 1.6, 43.26], [3.99, 3.16, 42.38], [1.47, 0.57, 42.18], [2.74, 1.47, 41.33], [0.2, 4.85, 41.33], [0.2, 2.26, 40.54], [2.73, 4.05, 40.55], [1.47, 3.16, 39.7], [3.98, 0.58, 39.49], [0.68, 4.18, 38.62], [2.27, 2.14, 38.62], [4.78, 1.59, 37.27], [3.19, 4.72, 37.27], [1.47, 3.16, 36.39], [3.99, 0.57, 36.19], [0.23, 4.85, 35.35], [2.72, 1.47, 35.34], [2.72, 4.06, 34.56], [0.23, 2.26, 34.55], [3.99, 3.16, 33.71], [1.47, 0.57, 33.51], [3.19, 2.14, 32.63], [4.78, 4.18, 32.63], [2.23, 4.67, 31.3], [0.71, 1.69, 31.3], [4.05, 3.13, 30.41], [1.49, 0.59, 30.27], [2.82, 1.36, 29.42], [0.26, 4.87, 29.41], [0.33, 2.36, 28.62], [2.81, 3.84, 28.31], [1.49, 3.01, 27.53], [4.03, 0.54, 27.55], [0.71, 4.11, 26.48], [1.95, 1.65, 26.58]], "largest_force_eV_per_A": 0.026}, "notes_on_the_results": {"warnings": ["The comparison with measurements had no search of the whole zone, and took every spin–orbit shift from r²SCAN, so it doesn't test how the edges of BiVO₄ are found here."]}, "run_times": ["structure search with the learned potential PET-MAD and D3 (96 atoms): 202 s on 16 vCPUs (AMD EPYC).", "r²SCAN+rVV10 potentials and edges of a bulk crystal in our DFT code, 2 runs (12 to 24 atoms): 6 to 9 s each on 16 vCPUs (AMD EPYC).", "HSE06 band edges of a bulk crystal in our DFT code (12 atoms): 8 s on 16 vCPUs (AMD EPYC).", "HSE06 band edges of a bulk crystal in our DFT code (24 atoms): 12 s on 60 vCPUs (AMD EPYC).", "r²SCAN+rVV10 relaxation of a slab in our DFT code, 3 runs (48 to 96 atoms): 38 to 329 s each on 16 vCPUs (AMD EPYC).", "r²SCAN+rVV10 single point of a slab in our DFT code, 3 runs (48 to 96 atoms): 15 to 66 s each on 16 vCPUs (AMD EPYC, Intel Xeon).", "HSE06 band edges of TaON, at listed points and over the zone, in our DFT code (12 atoms): 16 s on 16 vCPUs (Intel Xeon).", "HSE06 band edges of BiVO₄, at listed points and over the zone, in our DFT code (24 atoms): 27 s on 16 vCPUs (AMD EPYC).", "HSE06 band edges of BiVO₄ over the zone, without and with spin–orbit coupling, each started from r²SCAN, in our DFT code (24 atoms): 334 s on 16 vCPUs (Intel Xeon)."]}